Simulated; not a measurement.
{"formula": "La6Au2Zn", "space_group": "Immm", "property": "Bader charges", "method": {"name": "r²SCAN, with Bader's analysis of the density", "program": "our DFT code", "known_error": "In our tests on over 100 crystals, our DFT code's and VASP's mean charges of an element differed by 0.01 e in the median, and by about 0.3 e at most, in perchlorates, where our DFT code's match a calculation with all the electrons."}, "notes": ["Sites are numbered by element in the order of the structure's list, and are given only where an element's atoms differ by 0.05 e or more.", "A Bader charge is not an oxidation state: in a salt it's usually smaller, and in an alloy it also counts how the atoms share the space.", "Our own script averages the atoms' charges, and gives any maximum of the density on a bond between two like atoms of a non-metal or metalloid to those atoms.", "Electrons between the atoms, as in an electride, count as an atom's unless the density has a maximum there.", "The values leave out spin–orbit coupling."], "values": {"mean_charges_e": {"La": 0.83, "Au": -1.7, "Zn": -1.57}, "charges_of_unlike_sites_e": {"La1": 0.67, "La2": 0.93, "La3": 0.88, "Au1": -1.65, "Au2": -1.74, "Zn1": -1.74, "Zn2": -1.4}, "mean_basin_volumes_Å3": {"La": 30.3, "Au": 31.9, "Zn": 33.9}}, "structure": {"cell": {"a": 10.151, "b": 10.387, "c": 10.611}, "sites": [["La", "8l", 0, 0.3117, 0.2531], ["La", "8m", 0.2089, 0, 0.1637], ["La", "8n", 0.2726, 0.3341, 0], ["Au", "4g", 0, 0.1604, 0], ["Au", "4i", 0, 0, 0.3635], ["Zn", "2b", 0, 0.5, 0.5], ["Zn", "2d", 0.5, 0, 0.5]], "relaxed_in": "r²SCAN", "starting_structure": "a guess, made by putting other elements into a known structure and scaling its cell"}, "ground_state": {"method": "r²SCAN", "program": "our DFT code", "energy_above_hull_meV_per_atom": 62, "magnetic_order": "none"}, "run_times": {"this_property": ["Our DFT code, r²SCAN single point with Bader charges (18 atoms, 192 k-points): 39 s on 16 vCPUs (Intel Xeon)."]}}